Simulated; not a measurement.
{"property": "how strain changes a point defect's energies", "host": "silicon", "formula": "Si", "defect": "Al on a site of Si paired with Al on a site of Si", "symbol": "Al_Si–Al_Si", "method": "Plane-wave PAW DFT, in a supercell of 256 sites with one k-point away from Γ, Gaussian smearing of 0.01 eV and no symmetry, at 0 K and without vibrations, dispersion or spin–orbit coupling. Each charge starts from its own lowest site, structure and spin, which a search of many sites, rebonded shapes and random moves had found in r²SCAN and HSE06, without strain and with an older build. HSE06 relaxed the atoms to 0.005 eV/Å without strain, and to 0.01 at each strain of the series. DD-r²SCAN and r²SCAN each moved the atoms again, without strain. Each method has its own lattice and elastic constants, and its cutoff's middle is 390 eV in HSE06, 450 eV in DD-r²SCAN and 450 eV in r²SCAN. DD-r²SCAN is a dielectric-dependent global hybrid on r²SCAN, whose 8.5% of exact exchange is the inverse of r²SCAN's optical permittivity. G₀W₀ gives only the slope of the host's gap, on r²SCAN's orbitals and lattice and among 6×6×6 k-points, and warned that its gap or screening isn't converged. Each relaxed cell was searched for lower electronic states, with an open shell's net spin held. A strained one starts from the unstrained structure and magnetic order, so another form may come lower under strain. Dipoles come from the stress less the perfect supercell's, averaged over the defect's own symmetry. Charged formation energies have Kumagai and Oba's correction, with r²SCAN's static permittivity and its slope in the strain. Their dipoles take the band edge's own slope, in place of the program's estimated offset.", "known_error": "Against measurements, and as a share of their mean size, HSE06 missed the volumes of 12 dopants in Si, Ge, GaAs and diamond by 20% on average, the pressure shifts of 16 levels in Si, Ge, GaAs and InP by 19%, and the traceless dipoles of 6 defects in Si and diamond by 26%, with every clear sign right. Most of those levels' shifts are largely the band's own. No other host was checked, and so no oxide or nitride.", "definitions": "Strain and stress are positive in tension. The conventional cell's a lies along x and its b in the plane of x and y, and tensors are listed as xx, yy, zz, yz, xz and xy. The elastic dipole is minus the formation energy's slope in the strain, with the atoms' chemical potentials fixed. The relaxation volume is that energy's slope in the pressure, where 1 Å³ is 6.24 meV/GPa. It's the crystal's change of volume at a fixed number of sites. An atom's listed neighbours are only its nearest, and may leave out bonds that are over about a tenth longer. A charged defect's values depend on where its electrons go, and have the Fermi level tied to the valence band's top unless they name the conduction band. Where a strain splits either edge, dipoles and slopes take its mean, while the series takes the highest valence state and the lowest conduction one. Under biaxial strain the crystal is a film on the named plane with a free face, and under uniaxial stress a bar along the named direction with free sides, both by linear elasticity. Slopes are for the printed orientation under each equivalent plane or direction. The series takes at each sign the one that lowers the energy most, as if the defect could turn. Each charge is oriented and turned by itself, so the difference of two charges' printed slopes needn't be a level's.", "notes": ["At the charge -2: In the search this pair lay above its separated parts at every Fermi level, so it isn't bound, and would last only while they can't move."], "host_crystal": {"space_group": "Fd-3m", "a_b_c_Å": {"HSE06": [5.439, 5.439, 5.439], "DD-r²SCAN": [5.438, 5.438, 5.438], "r²SCAN": [5.444, 5.444, 5.444]}, "volume_per_atom_Å3": {"HSE06": 20.11, "DD-r²SCAN": 20.1, "r²SCAN": 20.17}, "bulk_modulus_GPa": {"HSE06": 98, "DD-r²SCAN": 99, "r²SCAN": 97}, "elastic_constants_in_HSE06_GPa": {"C11": 169, "C12": 63, "C44": 81}, "band_gap_eV": {"HSE06": 1.14, "DD-r²SCAN": 1.13, "r²SCAN": 0.77}, "gap_under_pressure_meV_per_GPa": {"HSE06": -17.8, "DD-r²SCAN": -17.0, "r²SCAN": -17.7, "G₀W₀": -15.4}, "dipole_to_add_per_unit_charge_for_the_conduction_band_in_HSE06_eV": [-1.7, -1.7, -1.7, 0.0, 0.0, 0.0]}, "states": [{"charge": 0, "net_spin_μB": 0, "structure_in_HSE06": {"point_group_within_0.04_Å": "-3m", "in_words": "One Al has 3 Si at 2.39 Å, and lies 0.32 Å from a site of Si, which in the perfect crystal has 4 neighbours at a mean 2.35 Å. A second has the same distances.", "nearest_atoms_Å": ["Al -0.87 0.87 0.87", "Al 0.87 -0.87 -0.87", "Si 0.81 2.07 2.07", "Si -0.81 -2.07 -2.07", "Si 2.07 0.81 -2.07", "Si -2.07 2.07 -0.81", "Si 2.07 -2.07 0.81", "Si -2.07 -0.81 2.07"]}, "Bader_charges_and_volumes_in_HSE06": "Al +1.72 e and 10.7 Å³; Al +1.72 e and 10.6 Å³", "elastic_dipole_eV": {"HSE06": [7.5, 7.5, 7.5, -4.2, 4.2, 4.2], "DD-r²SCAN": [7.4, 7.4, 7.4, -4.4, 4.4, 4.4], "r²SCAN": [7.1, 7.1, 7.1, -4.5, 4.5, 4.5]}, "relaxation_volume_Å3": {"HSE06": 12.3, "DD-r²SCAN": 12.0, "r²SCAN": 11.7}, "slopes_of_the_formation_energy": {"meV_per_%_of_biaxial_strain": {"(0 0 1), (0 1 0), (1 0 0)": {"HSE06": -95, "DD-r²SCAN": -94, "r²SCAN": -90}}, "meV_per_%_of_strain_under_uniaxial_stress": {"[1 1 0], [1 0 1], [0 1 -1]": {"HSE06": -89, "DD-r²SCAN": -91, "r²SCAN": -90}, "[1 -1 0], [1 0 -1], [0 1 1]": {"HSE06": 1, "DD-r²SCAN": 3, "r²SCAN": 6}}}}, {"charge": -1, "net_spin_μB": 1, "structure_in_HSE06": {"point_group_within_0.04_Å": "-3m", "in_words": "One Al has 3 Si at 2.40 Å and 1 Al at 2.64 Å, and lies on a site of Si, which in the perfect crystal has 4 neighbours at a mean 2.35 Å. A second has the same distances. The largest moments, in μB, are 0.25 on Al and 0.25 on Al.", "nearest_atoms_Å": ["Al -0.76 0.76 0.76", "Al 0.76 -0.76 -0.76", "Si 0.76 2.08 2.08", "Si -0.76 -2.08 -2.08", "Si 2.08 0.76 -2.08", "Si -2.08 2.08 -0.76", "Si 2.08 -2.08 0.76", "Si -2.08 -0.76 2.08"]}, "elastic_dipole_eV": {"HSE06": [6.8, 6.8, 6.8, -2.4, 2.4, 2.4], "DD-r²SCAN": [6.9, 6.9, 6.9, -2.4, 2.4, 2.4], "r²SCAN": [6.7, 6.7, 6.7, -2.4, 2.4, 2.4]}, "relaxation_volume_Å3": {"HSE06": 11.2, "DD-r²SCAN": 11.2, "r²SCAN": 11.1}, "relaxation_volume_with_the_Fermi_level_at_the_conduction_band_Å3": {"HSE06": 14.0, "DD-r²SCAN": 13.9, "r²SCAN": 13.9}, "slopes_of_the_formation_energy": {"meV_per_%_of_biaxial_strain": {"(0 0 1), (0 1 0), (1 0 0)": {"HSE06": -86, "DD-r²SCAN": -87, "r²SCAN": -85}}, "meV_per_%_of_strain_under_uniaxial_stress": {"[1 1 0], [1 0 1], [0 1 -1]": {"HSE06": -66, "DD-r²SCAN": -67, "r²SCAN": -65}, "[1 -1 0], [1 0 -1], [0 1 1]": {"HSE06": -15, "DD-r²SCAN": -15, "r²SCAN": -14}}}}, {"charge": -2, "net_spin_μB": 0, "structure_in_HSE06": {"point_group_within_0.04_Å": "-3m", "in_words": "One Al has 3 Si at 2.40 Å and 1 Al at 2.46 Å, and lies on a site of Si, which in the perfect crystal has 4 neighbours at a mean 2.35 Å. A second has the same distances.", "nearest_atoms_Å": ["Al -0.71 0.71 0.71", "Al 0.71 -0.71 -0.71", "Si 0.70 2.09 2.09", "Si -0.70 -2.08 -2.08", "Si 2.08 0.70 -2.08", "Si -2.09 2.09 -0.70", "Si 2.08 -2.08 0.70", "Si -2.08 -0.70 2.08"]}, "Bader_charges_and_volumes_in_HSE06": "Al +1.76 e and 8.9 Å³; Al +1.76 e and 8.9 Å³", "elastic_dipole_eV": {"HSE06": [6.6, 6.6, 6.6, 0.0, 0.0, 0.0], "DD-r²SCAN": [6.7, 6.7, 6.7, -0.1, 0.1, 0.1], "r²SCAN": [6.5, 6.5, 6.5, -0.1, 0.1, 0.1]}, "relaxation_volume_Å3": {"HSE06": 10.9, "DD-r²SCAN": 10.8, "r²SCAN": 10.7}, "relaxation_volume_with_the_Fermi_level_at_the_conduction_band_Å3": {"HSE06": 16.6, "DD-r²SCAN": 16.3, "r²SCAN": 16.4}, "slopes_of_the_formation_energy": {"meV_per_%_of_biaxial_strain": {"(0 0 1), (0 1 0), (1 0 0)": {"HSE06": -84, "DD-r²SCAN": -84, "r²SCAN": -82}}, "meV_per_%_of_strain_under_uniaxial_stress": {"[1 1 0], [1 -1 0], [1 0 -1], [0 1 1], [1 0 1], [0 1 -1]": {"HSE06": -39, "DD-r²SCAN": -40, "r²SCAN": -38}}}}], "levels": [{"transition": "(0/-1)", "above_the_valence_band_eV": {"HSE06": 0.48, "DD-r²SCAN": 0.4, "r²SCAN": 0.25}, "growth_of_its_distance_from_the_valence_band_meV_per_GPa": {"HSE06": -7, "DD-r²SCAN": -5, "r²SCAN": -4}, "growth_of_its_distance_from_the_conduction_band_meV_per_GPa": {"HSE06": -11, "DD-r²SCAN": -12, "r²SCAN": -14}}, {"transition": "(-1/-2)", "notes": ["In r²SCAN it lies outside the gap."], "above_the_valence_band_eV": {"HSE06": 1.05, "DD-r²SCAN": 1.04, "r²SCAN": 0.83}, "growth_of_its_distance_from_the_valence_band_meV_per_GPa": {"HSE06": -2, "DD-r²SCAN": -2, "r²SCAN": -2}, "growth_of_its_distance_from_the_conduction_band_meV_per_GPa": {"HSE06": -16, "DD-r²SCAN": -15, "r²SCAN": -15}}], "agreement_of_the_methods": "Each of the defect's volumes and slopes has 3 methods. Of the 15 that aren't close to zero, they agree on every sign, and their range is a median 3% of the largest size. They agree on the order of the charges' volumes.", "series_in_HSE06": {"hydrostatic_pressure": {"volume_change_%": [-1.5, 0.0, 1.5], "pressure_GPa": [1.52, 0.0, -1.42], "band_gap_eV": [1.109, 1.136, 1.162], "charge_0": {"change_in_formation_energy_meV": [113, 0, -114], "mean_distance_from_Al_to_its_3_nearest_Si_Å": [2.382, 2.392, 2.402]}, "charge_-1": {"change_in_formation_energy_meV": [103, 0, -103], "mean_distance_from_Al_to_its_3_nearest_Si_Å": [2.392, 2.403, 2.414]}, "charge_-2": {"change_in_formation_energy_meV": [99, 0, -100], "mean_distance_from_Al_to_its_3_nearest_Si_Å": [2.392, 2.404, 2.415]}, "(0/-1)_above_the_valence_band_eV": [0.469, 0.479, 0.49], "(-1/-2)_above_the_valence_band_eV": [1.044, 1.048, 1.05]}, "biaxial_strain_on_(0 0 1)_unless_another_is_named": {"strain_%": [-2.0, -1.0, 0.0, 1.0, 2.0], "stress_GPa": [-3.92, -1.9, 0.0, 1.8, 3.49], "volume_change_per_unit_strain": 1.26, "band_gap_eV": [0.89, 1.015, 1.136, 0.965, 0.799], "rise_of_the_valence_top_beyond_its_mean_slope_meV": [97, 46, 0, 86, 169], "what_spin–orbit_coupling_would_add_to_that_rise_meV": [0, 0, 0, -14, -16], "charge_0": {"change_in_formation_energy_meV": [112, 78, 0, -109, -239], "mean_distance_from_Al_to_its_3_nearest_Si_Å": [2.379, 2.384, 2.392, 2.401, 2.411]}, "charge_-1": {"change_in_formation_energy_meV": [46, 33, 0, -178, -364], "mean_distance_from_Al_to_its_3_nearest_Si_Å": [2.385, 2.394, 2.403, 2.413, 2.423]}, "charge_-2": {"change_in_formation_energy_meV": [-36, -10, 0, -258, -516], "mean_distance_from_Al_to_its_3_nearest_Si_Å": [2.385, 2.394, 2.404, 2.414, 2.424]}, "(0/-1)_above_the_valence_band_eV": [0.413, 0.435, 0.479, 0.41, 0.354], "(-1/-2)_above_the_valence_band_eV": [0.966, 1.004, 1.048, 0.968, 0.896], "notes": ["At -2%, +1% and +2%, (-1/-2) lies in the conduction band, so the charge -2 isn't stable in the gap there, though the supercell holds it."]}, "uniaxial_stress_along_[1 1 0]_unless_another_is_named": {"strain_%": [-1.0, 0.0, 1.0], "stress_GPa": [-1.76, 0.0, 1.7], "volume_change_per_unit_strain": 0.59, "band_gap_eV": [1.027, 1.136, 1.048], "rise_of_the_valence_top_beyond_its_mean_slope_meV": [74, 0, 40], "what_spin–orbit_coupling_would_add_to_that_rise_meV": [-13, 0, -5], "charge_0": {"direction": ["[1 -1 0]", null, "[1 1 0]"], "change_in_formation_energy_meV": [-17, 0, -89], "mean_distance_from_Al_to_its_3_nearest_Si_Å": [2.391, 2.392, 2.398]}, "charge_-1": {"direction": ["[1 -1 0]", null, "[1 1 0]"], "change_in_formation_energy_meV": [-66, 0, -106], "mean_distance_from_Al_to_its_3_nearest_Si_Å": [2.4, 2.403, 2.409]}, "charge_-2": {"direction": ["[1 -1 0]", null, "[1 1 0]"], "change_in_formation_energy_meV": [-110, 0, -120], "mean_distance_from_Al_to_its_3_nearest_Si_Å": [2.4, 2.404, 2.41]}, "(0/-1)_above_the_valence_band_eV": [0.431, 0.479, 0.462], "(-1/-2)_above_the_valence_band_eV": [1.003, 1.048, 1.033]}}, "run_times": ["HSE06 relaxation and search for lower states of the perfect supercell, in the DFT code (256 atoms): 30 s on one H200.", "HSE06 relaxation and search for lower states, in the DFT code, 3 runs (256 atoms): 1,137 to 2,122 s each on 16 vCPUs (AMD EPYC, Intel Xeon).", "HSE06 relaxations and searches for lower states under strain of the perfect supercell, in the DFT code, 2 runs (256 atoms): 59 to 105 s each on one H100.", "HSE06 relaxations and searches for lower states under strain of the perfect supercell, in the DFT code, 2 runs (256 atoms): 61 to 65 s each on one H200.", "HSE06 relaxations and searches for lower states under strain, in the DFT code, 3 runs (256 atoms): 9,587 to 14,354 s each on 16 vCPUs (AMD EPYC, Intel Xeon).", "DD-r²SCAN relaxation and search for lower states of the perfect supercell, in the DFT code (256 atoms): 47 s on one H200.", "DD-r²SCAN relaxation and search for lower states, in the DFT code, 3 runs (256 atoms): 54 to 61 s each on one H100.", "r²SCAN relaxation and search for lower states of the perfect supercell, in the DFT code (256 atoms): 158 s on 16 vCPUs (AMD EPYC).", "r²SCAN relaxation and search for lower states, in the DFT code, 3 runs (256 atoms): 277 to 319 s each on 16 vCPUs (AMD EPYC, Intel Xeon)."]}